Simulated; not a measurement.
{"formula": "TaNb4S8", "space_group": "P6_3/mmc", "property": "Bader charges", "method": {"name": "r²SCAN, with Bader's analysis of the density", "program": "our DFT code", "known_error": "In our tests on over 100 crystals, our DFT code's and VASP's mean charges of an element differed by 0.01 e in the median, and by about 0.3 e at most, in perchlorates, where our DFT code's match a calculation with all the electrons."}, "notes": ["Sites are numbered by element in the order of the structure's list, and are given only where an element's atoms differ by 0.05 e or more.", "A Bader charge is not an oxidation state: in a salt it's usually smaller, and in an alloy it also counts how the atoms share the space.", "Our own script averages the atoms' charges, and gives any maximum of the density on a bond between two like atoms of a non-metal or metalloid to those atoms.", "Electrons between the atoms, as in an electride, count as an atom's unless the density has a maximum there.", "The values leave out spin–orbit coupling.", "The remaining notes are on the crystal's structure and ground state.", "The magnetic orders were compared without spin–orbit coupling, which is strong on Ta, and can change which is lowest.", "r²SCAN can give a metal moments that are too large, or that the real one lacks, and can choose the wrong order."], "values": {"mean_charges_e": {"Ta": 1.89, "Nb": 1.51, "S": -0.99}, "charges_of_unlike_sites_e": {"S1": -0.89, "S2": -1.03}, "mean_basin_volumes_Å3": {"Ta": 13.3, "Nb": 13.3, "S": 21.8}}, "structure": {"cell": {"a": 6.678, "c": 12.497}, "sites": [["Ta", "2a", 0, 0, 0], ["Nb", "2b", 0, 0, 0.25], ["Nb", "6h", 0.4945, 0.989, 0.25], ["S", "4f", "1/3", "2/3", 0.1226], ["S", "12k", 0.1669, 0.3338, 0.6236]], "relaxed_in": "r²SCAN", "starting_structure": "a guess, made by putting other elements into another crystal's structure, and relaxing or resizing it with learned potentials"}, "ground_state": {"method": "r²SCAN", "program": "our DFT code", "energy_above_hull_meV_per_atom": 14, "magnetic_order": "ferromagnetic"}, "run_times": {"this_property": ["Our DFT code, r²SCAN single point with Bader charges (26 atoms, 180 k-points, spin-polarised): 97 s on 16 vCPUs (AMD EPYC)."]}}